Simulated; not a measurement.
{"property": "segregation of a dopant, solute or vacancy to a planar fault", "host": "InN", "host_structure": "wurtzite", "fault": "I1 stacking fault on (0 0 0 1)", "guest": "Sb on a site of In, at a charge of +2", "series": ["Guests on sites of In at the I1 stacking fault on (0 0 0 1) in wurtzite InN"], "definition": "A segregation energy is that of the cell with the guest at a site, less that with it at the reference, 12.5 Å from the fault's middle. A negative one means that the fault binds the guest. The cell has a uniform background of opposite charge, and no free carriers. The record is for this charge alone, which needn't be the stable one. The fault is polar: in r²SCAN an electron's potential energy steps by −0.099 eV across it, as the height rises towards the cation face. So a guest of charge +2 lies 0.197 eV higher anywhere above the fault, until free carriers screen the step. Its energies are shifted to count from the crystal on the other side, with the repeated cell's own field taken out. Every method takes r²SCAN's step, so they agree more than they otherwise would.", "method": "r²SCAN, with plane waves and PAW, in a fixed periodic cell of 216 sites, in which the faults lie 26 Å apart and the guest 12.3 Å from its images. The learned potential PET-MAD, which knows no charge, relaxed 24 starts, with the guest or its neighbours pushed off each site. r²SCAN relaxed every atom, from each ideal site, shaken and without symmetry. The plane waves faded out smoothly about a cutoff of 510 eV, with Gaussian smearing of 0.01 eV, and energies are taken to zero width. The k-mesh was 2×2×1, shifted off Γ. The DFT code's search for lower electronic states ran on each final structure, and included magnetic ones. HSE06 and PBEsol repeated the main sites as single points on r²SCAN's structures, at 480 and 480 eV. The structures were scaled by 0.998 for PBEsol, which brings the pure host to that functional's own volume. There is no spin–orbit coupling, and no vibration or temperature. Neighbours are listed out to 2.64 Å, or to 1.22 times the nearest one's distance if that is more.", "known_errors": "No segregation energy has been checked against a measurement. Wider or longer cells moved ten guests' energies by 0.003 eV (3%) on average, and at most by 0.019. A search with about three times the starts, and harder shakes, changed one of 32 cases drawn at random by over 0.01 eV: an interstitial H, by 0.08. None of those guests had a lone pair.", "segregation_energy_on_the_site_nearest_the_fault's_middle_eV": {"r2SCAN": 0.038, "HSE06": 0.037, "PBEsol": 0.038}, "agreement": "The methods agree on the sign. They span 0.001, or 3% of their mean size.", "lowest_site_near_the_fault": {"height_ang": -3.95, "segregation_energy_eV": {"r2SCAN": 0.001, "HSE06": -0.006, "PBEsol": 0.008}}, "sites": [{"height_ang": -1.09, "segregation_energy_eV": {"r2SCAN": 0.038, "HSE06": 0.037, "PBEsol": 0.038}, "r2SCAN": {"without_the_guest": {"stacking": "cubic", "neighbours_ang": "3 N at 2.163, 1 N at 2.176", "bader_charge_e": 1.55}, "neighbours_ang": "3 N at 2.024, 1 N at 2.030", "move_off_the_site_ang": 0.01, "bader_charge_e": 2.28, "gap_on_a_mesh_that_misses_the_band_edges_eV": 0.85}}, {"height_ang": 1.78, "segregation_energy_eV": {"r2SCAN": 0.178, "HSE06": 0.182, "PBEsol": 0.176}, "r2SCAN": {"without_the_guest": {"stacking": "hexagonal", "neighbours_ang": "3 N at 2.164, 1 N at 2.170", "bader_charge_e": 1.54}, "neighbours_ang": "4 N at 2.026", "move_off_the_site_ang": 0.0, "bader_charge_e": 2.27, "gap_on_a_mesh_that_misses_the_band_edges_eV": 0.82}}, {"height_ang": -3.95, "segregation_energy_eV": {"r2SCAN": 0.001, "HSE06": -0.006, "PBEsol": 0.008}, "r2SCAN": {"without_the_guest": {"stacking": "hexagonal", "neighbours_ang": "3 N at 2.162, 1 N at 2.169", "bader_charge_e": 1.55}, "neighbours_ang": "4 N at 2.025", "move_off_the_site_ang": 0.01, "bader_charge_e": 2.29, "gap_on_a_mesh_that_misses_the_band_edges_eV": 0.88}}, {"height_ang": 4.65, "segregation_energy_eV": {"r2SCAN": 0.203}, "r2SCAN": {"without_the_guest": {"stacking": "hexagonal", "neighbours_ang": "3 N at 2.162, 1 N at 2.170", "bader_charge_e": 1.55}, "neighbours_ang": "4 N at 2.024", "move_off_the_site_ang": 0.01, "bader_charge_e": 2.29, "gap_on_a_mesh_that_misses_the_band_edges_eV": 0.83}}, {"height_ang": 10.37, "segregation_energy_eV": {"r2SCAN": 0.198}, "r2SCAN": {"without_the_guest": {"stacking": "hexagonal", "neighbours_ang": "3 N at 2.162, 1 N at 2.170", "bader_charge_e": 1.55}, "neighbours_ang": "4 N at 2.024", "move_off_the_site_ang": 0.01, "bader_charge_e": 2.29, "gap_on_a_mesh_that_misses_the_band_edges_eV": 0.85}}, {"height_ang": -12.54, "role": "the reference", "stands_at_eV": 0.0, "r2SCAN": {"without_the_guest": {"stacking": "hexagonal", "neighbours_ang": "3 N at 2.162, 1 N at 2.170", "bader_charge_e": 1.55}, "neighbours_ang": "4 N at 2.024", "move_off_the_site_ang": 0.01, "bader_charge_e": 2.29, "gap_on_a_mesh_that_misses_the_band_edges_eV": 0.88}}], "clean_fault_r2SCAN": {"energy_mJ_per_m2": 40.8, "expansion_along_the_normal_ang": 0.02, "volume_for_each_site_ang3": 15.6}, "perfect_crystal_r2SCAN": {"space_group": "P6_3mc (186)", "unstrained_cell_to_which_the_indices_refer": {"a_ang": 3.548, "b_ang": 3.548, "c_ang": 5.722, "alpha": 90.0, "beta": 90.0, "gamma": 120.0}, "bulk_modulus_at_fixed_shape_and_sites_GPa": 140, "unstrained_gap_eV": 0.08}, "structures_r2SCAN": {"about": "The atoms are those nearest the guest, in Å from it, with z along the fault's normal.", "cell_ang": [[10.643, -6.145, 0.0], [0.0, 12.289, 0.0], [-1.774, 1.024, 25.769]], "at_a_height_of_-1.09_ang": ["Sb 0.000 0.000 0.000", "N 1.659 -0.958 -0.656", "N -1.658 -0.958 -0.656", "N 0.000 1.915 -0.656", "N 0.000 0.000 2.030", "In 0.000 -2.087 2.883", "In 1.808 1.044 2.883", "In -1.767 -1.020 -2.916", "In 0.000 2.041 -2.916", "In -1.807 1.044 2.883", "N 0.000 0.000 -3.560", "In 1.768 -1.020 -2.916", "In -1.763 -3.106 0.015", "In -3.571 0.027 0.015", "In 1.809 3.080 0.015", "In 3.571 0.027 0.015", "In 1.763 -3.106 0.015", "In -1.808 3.080 0.015"], "at_the_reference": ["Sb 0.000 0.000 0.000", "N -1.659 -0.957 -0.654", "N 1.659 -0.957 -0.654", "N 0.000 1.915 -0.654", "N 0.000 0.000 2.026", "In -1.807 -1.043 2.872", "In 1.807 -1.043 2.872", "In 0.000 2.087 2.872", "N 0.000 0.000 -3.558", "In -1.768 -1.020 -2.915", "In 1.768 -1.021 -2.915", "In 0.000 2.042 -2.915", "In -1.760 -3.108 0.013", "In 1.760 -3.107 0.014", "In -3.571 0.030 0.014", "In 1.811 3.078 0.014", "In 3.571 0.030 0.013", "In -1.811 3.078 0.014"]}, "run_times": ["r²SCAN relaxation of the perfect crystal, in the DFT code (4 atoms): 14 s on 8 vCPUs (AMD EPYC).", "r²SCAN relaxation of a fault, with single points of it and of the perfect crystal, in the DFT code, 2 runs (18 to 34 atoms): 140 to 239 s each on 16 vCPUs (AMD EPYC, Intel Xeon).", "a search of a guest's sites and forms on the learned potential PET-MAD (216 atoms): 145 s on 16 vCPUs (AMD EPYC).", "r²SCAN runs of the wide cell without a guest, in the DFT code, 2 runs (216 atoms): 135 to 761 s each on 16 vCPUs (Intel Xeon).", "r²SCAN relaxation and single point of a guest at one site, in the DFT code, 6 runs (216 atoms): 1,135 to 1,425 s each on 16 vCPUs (AMD EPYC 9755).", "HSE06 single points on r²SCAN's structures, in the DFT code (216 atoms): 116 s on one H100.", "PBEsol search for the perfect crystal's volume, in the DFT code (4 atoms): 5 s on 8 vCPUs (AMD EPYC).", "PBEsol single points on r²SCAN's structures, in the DFT code, 4 runs (216 atoms): 588 to 763 s each on 16 vCPUs (AMD EPYC 9755)."]}